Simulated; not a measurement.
{"property": "local vibrational modes of a defect", "host": "polar orthorhombic HfO₂", "formula": "HfO2", "defect": "N on a site of O paired with N on a site of O", "symbol": "N_O–N_O", "charge": "+1", "space_group_of_the_host": "Pca2_1", "series": ["Local modes of N on a site of O paired with another defect, in polar orthorhombic HfO₂", "Local modes of N_O–N_O in polar orthorhombic HfO₂, by charge", "Local modes of N_O–N_O(+1) across hosts"], "method": "Every value is calculated by DFT, and not measured, in the plane-wave PAW program VASP 6.6.1, and is in the meta-GGA r²SCAN unless it's under another method's name. The cell has 96 sites, on the lattice of r²SCAN in our DFT code, with one mean-value k-point, a cutoff of 500 eV and the PAW files Hf_sv_GW, N_GW_new and O_GW_new. Its charge has a uniform background, and its forces no correction for that. Each run began with a rough one in PBEsol, from neutral atoms, whose mismatch in charge can set off a BRMIX warning there. The form and spin that it starts from were the lowest at this charge in HSE06, in a search of many sites, shapes and spins in our DFT code, on an earlier build, in which this charge is stable for some Fermi levels. That leaves out states whose carrier spreads into the host's bands. Such a search misses a lower form in about 4% of cases. r²SCAN relaxed that start, and moved each light atom (N#2 and N#1) by ±0.02 Å along three axes. The other force constants began as the perfect supercell's in r²SCAN, with guessed springs for new bonds. Those that a local mode needs were then calculated, by further moves along it, until at least 95% of it lay along calculated moves. That analysis is by our own code. To compare methods, the screened hybrid HSE06 and the GGAs PBEsol and RPBE were each set to relax the defect in that cell, and to move it there along the highest of those modes, up to three (only the highest of a degenerate set), allowing for a small change in their shape. All keep that one lattice. Each method's own would change its values. There is no dispersion term, spin–orbit coupling, temperature or zero-point expansion of the lattice.", "lab_check": "For modes of heavier atoms, r²SCAN passed a check against 45 measured lines in semiconductors, with none in an oxide. It found no mode for one. Its harmonic values of the rest were 2.0% off on average and 9% at worst, and its changes between defects in one host were 8% off, with the right sign in 269 of the 270 that were over 3%. HSE06 was about 2% off, and PBEsol and RPBE 3 to 4% too low. Over both H and heavier atoms, 45 isotope shifts were 4.6% off. Most of the measured lines were read in abstracts, reviews and tables, and no mode in a gap of the host's bands was among them.", "known_error": "In 95 defects in oxides, nitrides and other crystals with wide gaps, a cell of about twice this size changed local modes by 0.5% on average and 2.6% at most, but for one that relaxed otherwise. A 2×2×2 k-mesh changed those of about 120 defects by 0.2% on average and 3% at most. Harder PAW files at 950 eV changed 115 defects' modes by 0.5% on average and 7% at most. Moving every atom changed three defects' by at most 0.2%. A mode near a band's edge can count as local in one cell and not in another, and one can be missed if it's weakly localised, above all in a gap, or if it lies mostly on a displaced neighbour. Under 1,000 cm⁻¹ HSE06's values, which come from its forces, are now and then rough. ", "definitions": "A local mode here lies outside the perfect crystal's phonon bands (over 1% above their top, or in a gap and 2.5% clear of them), and has at least 30% of its kinetic energy on the light atoms and their neighbours. The defect's other atoms may have modes of their own, which are given apart, and only where they were calculated and lie over 2% above the bands. The point group is that of the atoms within about 3 Å of the defect, to 0.05 Å. Modes that it makes degenerate are given as one, at their mean, since the cell's shape and its k-points can split them, and can lower the point group too. Wavenumbers are harmonic unless they're called anharmonic, and are for each element's commonest isotope. Whether a mode shows in infrared absorption or Raman scattering isn't calculated. A light atom's force constants and own wavenumbers are with every other atom held, along its three principal axes, and aren't lines of a spectrum. Its quartiles are those of the wavenumbers among which its kinetic energy along that axis is shared once all atoms move. Inside the host's bands these are rough, since they rest mostly on the perfect crystal's force constants, and are no sharp lines. A small v is a vacancy.", "structure_in_r²SCAN": {"shape": "One N lies 0.92 Å from a 3-fold site of O, with 1 N at 1.38 Å, 2 Hf at 2.06 to 2.16 Å and 2 O at 2.52 to 2.63 Å. One N lies 0.46 Å from a 3-fold site of O, with 1 N at 1.38 Å, 4 Hf at 2.17 to 2.91 Å and 3 O at 2.66 to 2.73 Å. Those two atoms are 1.38 Å apart.", "point_group": "C1", "atoms_Å": {"N#1": "0.000 0.000 0.000", "N#2": "1.332 -0.343 0.102", "Hf#3": "-0.036 -1.798 1.002", "Hf#4": "-0.259 1.201 -1.778", "Hf#5": "2.630 1.217 0.863", "Hf#6": "2.239 -1.547 -1.698", "O#7": "1.048 2.247 -0.453", "O#8": "1.074 -2.951 -0.392"}, "largest_force_left_eV/Å": 0.007}, "electrons_in_r²SCAN": {"net_spin_μB": 1, "moments_in_the_atoms'_spheres_μB": {"N#1": 0.42, "N#2": 0.2, "Hf#5": 0.07, "Hf#6": 0.06}, "least_gap_within_one_spin_at_the_k_point_eV": 1.56, "energies_of_other_net_spins_above_it_unrelaxed_eV": {"3 μB": 3.86}}, "top_of_the_host's_phonon_bands_in_r²SCAN": "786 cm⁻¹, from the force constants of a perfect cell of 144 sites. Those lack the long-range field of the longest longitudinal optical waves, which may lie higher, or in a gap. Without that field a gap among the optical bands can also close, and a mode in it then isn't listed.", "local_modes": [{"r²SCAN_wavenumber_cm⁻¹": 1084, "degeneracy": 1, "lies": "38% above the host's phonon bands", "motion": "It mainly stretches N#1–N#2.", "shares_of_its_kinetic_energy": {"N#2": 0.51, "N#1": 0.48}, "moves_for_a_longest_of_1": {"N#1": "-0.89 0.32 -0.19", "N#2": "0.99 -0.08 0.07"}, "changes_of_bonds_with_those_moves": {"N#1–N#2": 1.94, "N#2–Hf#5": -0.56, "N#2–Hf#3": 0.55, "N#2–Hf#6": -0.37, "N#2–O#7": 0.18, "N#2–Hf#4": 0.63, "N#1–Hf#3": 0.37, "N#1–Hf#4": -0.44}, "isotopes_in_r²SCAN": [{"change": "¹⁵N in place of ¹⁴N at N#2 and N#1", "wavenumber_cm⁻¹": 1048, "shift_cm⁻¹": -36.4}], "by_method_cm⁻¹": {"r²SCAN": 1084, "HSE06": 1154, "PBEsol": 1110, "RPBE": 1069}, "methods'_range_as_%_of_their_mean": 7.7}], "light_atoms_in_r²SCAN": [{"atom": "N#2", "neighbours_Å": {"N#1": 1.379, "Hf#5": 2.167, "Hf#3": 2.191, "Hf#6": 2.348, "O#7": 2.663, "O#8": 2.667, "Hf#4": 2.907}, "principal_axes": [{"axis": "-1.00 -0.05 -0.07", "force_constant_eV/Å²": 34.7, "own_wavenumber_cm⁻¹": 821, "quartiles_cm⁻¹": [280, 1080, 1080]}, {"axis": "0.06 -0.99 -0.09", "force_constant_eV/Å²": 15.1, "own_wavenumber_cm⁻¹": 542, "quartiles_cm⁻¹": [440, 570, 640]}, {"axis": "-0.06 -0.09 0.99", "force_constant_eV/Å²": 9.15, "own_wavenumber_cm⁻¹": 421, "quartiles_cm⁻¹": [360, 410, 470]}]}, {"atom": "N#1", "neighbours_Å": {"N#2": 1.379, "Hf#3": 2.059, "Hf#4": 2.162, "O#7": 2.52}, "principal_axes": [{"axis": "-0.68 0.60 -0.43", "force_constant_eV/Å²": 34.6, "own_wavenumber_cm⁻¹": 819, "quartiles_cm⁻¹": [430, 770, 1080]}, {"axis": "0.74 0.52 -0.44", "force_constant_eV/Å²": 23.9, "own_wavenumber_cm⁻¹": 681, "quartiles_cm⁻¹": [380, 730, 770]}, {"axis": "0.04 0.61 0.79", "force_constant_eV/Å²": 6.35, "own_wavenumber_cm⁻¹": 351, "quartiles_cm⁻¹": [290, 340, 400]}]}], "bonds_by_method_Å": {"N#1–N#2": {"r²SCAN": 1.379, "HSE06": 1.366, "PBEsol": 1.37, "RPBE": 1.387}}, "host_crystal": {"primitive_cell_Å": ["0.0000 5.0301 0.0000", "0.0000 0.0000 5.0588", "5.2461 0.0000 0.0000"], "supercell_matrices": {"96 sites": [[0, 0, 2], [1, 2, 0], [-2, 0, 1]]}}, "run_times": ["r²SCAN relaxation, force constants and local modes, in VASP, in the small cell (96 atoms): 5,512 s on 32 vCPUs (AMD EPYC).", "HSE06 relaxation and displacements, in VASP, in the small cell (96 atoms): 11,056 s on 32 vCPUs (AMD EPYC).", "PBEsol relaxation and displacements, in VASP, in the small cell (96 atoms): 1,401 s on 32 vCPUs (AMD EPYC).", "RPBE relaxation and displacements, in VASP, in the small cell (96 atoms): 1,796 s on 32 vCPUs (AMD EPYC).", "r²SCAN single point at another spin, in VASP, in the small cell (96 atoms): 289 s on 32 vCPUs (AMD EPYC)."]}